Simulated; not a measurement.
{"material": "P-4m2 AlInP₂(100) [zincblende (110)] on P6₃mc InN(11-20)", "family": "junctions of semiconductors and insulators", "design": {"substrate": "InN", "film": "AlInP2", "fit": 1}, "method": "One abrupt interface between two stoichiometric slabs in vacuum, at 0 K, with the film strained to the substrate. Indices are on the axes of each space group's standard setting. Each crystal was relaxed beforehand in r²SCAN+rVV10 in VASP. The learned potential PET-MAD ranked its faces and endings, and with D3 chose the arrangement, and but for magnetic metals and some other magnets set the film's thinning and inner displacements and each slab's far face, which DFT holds as they are. r²SCAN+rVV10 in our DFT code (PAW, 480 eV, dipole correction) relaxed up to 6 Å on each side of the interface, and the same atoms of each slab alone, for up to three pairs of endings. The values are those of the pair with the highest work of separation less the cost of its two cuts, which is the potential's less what the bare slabs gain in DFT. Band edges are those of the unstrained bulk crystals in HSE06, plus any spin–orbit shift from r²SCAN in VASP, lined up by the atoms' potentials in each slab's middle, and followed to the interface along any field there.", "check_against_measurements": {"summary": "The valence offsets were compared with published measurements on 103 pairs, whatever face was measured, and the conduction offsets on 40, many of them derived from measured gaps. They were 0.91 and 0.93 eV off (root mean square). Half of the valence offsets were within 0.38 eV, but 19 missed by over 1 eV, and the worst by 3.9 eV. Sorted afterwards, those with a face that is said to be made neutral by a partly filled plane, or with a warning of a field, did no better than predicting no change, and those with a gap of over 6 eV were about 1.2 eV off. The work and the dipole are unchecked. About a fifth of the library was added after this comparison: most of its magnets, ordered alloys and semimetals, every crystal of over 24 atoms, and those with Pr, Nd or a noble gas.", "properties": {"valence offset": {"bar": "missed, with a mean error in a change of 0.92 eV, against a bar of 0.35 and 1.76 for predicting no change", "least_change_taken_as_resolved": "0.95 eV"}, "conduction offset": {"bar": "missed, with a mean error in a change of 0.70 eV, against a bar of 0.35 and 1.42 for predicting no change", "least_change_taken_as_resolved": "0.95 eV"}}}, "warnings": ["Under this face, AlInP₂'s ordered cell has planes with unlike shares of In and Al, where a random alloy's are alike. So its bare levels and the values belong to this ordering and ending, and needn't be the alloy's.", "AlInP₂ is a small ordered cell, which stands for a crystal whose mixed atoms are usually disordered. Its gap and band edges may differ from a random one's by a few tenths of an eV.", "Nothing tests how far the two crystals would react in time, or whether this interface could be grown. Other faces, endings or oxygen contents can give very different values."], "caution": "Some of these results are doubtful; see the notes after them.", "substrate": {"formula": "InN", "space_group": "P6_3mc", "lattice_lengths_A": [3.54, 3.54, 5.723], "face": "(11-20)", "cells_in_the_ending": 1, "outer_planes_before_relaxing": "In₂N₂, In₂N₂ at 1.8 Å", "on_the_relaxed_bare_face": "each element's outermost atom lies at a depth of 0.0 Å for N and 0.2 Å for In", "hse06_gap_eV": 0.68, "r2scan_rvv10_gap_without_spin_orbit_coupling_eV": 0.04, "spin_orbit_coupling_included": true, "bare_ionisation_energy_eV": 5.96, "bare_electron_affinity_eV": 5.27}, "film": {"formula": "AlInP2", "space_group": "P-4m2", "lattice_lengths_A": [4.0, 4.0, 5.688], "face": "(100)", "cells_in_the_ending": 1, "outer_planes_before_relaxing": "AlP, InP at 2.0 Å", "on_the_relaxed_bare_face": "each element's outermost atom lies at a depth of 0.0 Å for P, 0.6 Å for Al and 2.1 Å for In", "note": "The lattice lengths are the unstrained crystal's, and the bare levels the strained film's.", "hse06_gap_eV": 2.19, "r2scan_rvv10_gap_without_spin_orbit_coupling_eV": 1.84, "spin_orbit_coupling_included": true, "bare_ionisation_energy_eV": 6.0, "bare_electron_affinity_eV": 3.81}, "fit": "3 cells of AlInP₂(100) on 2 of InN(11-20), with [001] along [0001], in 70.2 Å² and 164 atoms; the film is strained by +2.2% and +0.6% in the plane and −0.7% along its normal", "values": {"valence_offset_eV": 0.99, "conduction_offset_eV": 2.49, "work_of_separation_J_per_m2": 1.8, "shortest_distance_across_A": 1.81, "interface_dipole_eV": 1.03, "alignment": "a broken gap (type III), with the lower conduction edge in InN and the higher valence edge in AlInP₂"}, "standard_errors": {"valence_offset_eV": 0.2, "conduction_offset_eV": 0.2, "interface_dipole_eV": 0.2}, "definitions": {"valence_offset_eV": "The film's valence edge less the substrate's.", "conduction_offset_eV": "The film's conduction edge less the substrate's.", "work_of_separation_J_per_m2": "The energy to part the interface into two relaxed slabs, with the film still strained.", "shortest_distance_across_A": "The shortest distance between an atom of the substrate and one of the film.", "interface_dipole_eV": "How far joining raises the film's levels against the substrate's, from where a common vacuum level puts them.", "standard_errors": "Rough allowances for tied endings, a field in a slab, charge in r²SCAN's bands or a semimetal's gap on the k-mesh. They aren't statistical, and leave out the method's own error."}, "search": ["the learned potential PET-MAD, with D3's dispersion, relaxed 32 placings of 2 pairs of endings, and has a work of separation of 1.78 J/m² for this one", "InN ends, before relaxing and in one cell of its face, in In₂N₂, In₂N₂ at 1.8 Å", "AlInP₂ ends, before relaxing and in one cell of its face, in AlP, InP at 2.0 Å", "AlInP₂'s indices are on its ordered cell's axes, and its (100) is the (110) face of its parent zincblende"], "other_endings": ["in the same DFT with AlInP₂ ending in InP, AlP at 2.0 Å, which ranks 0.64 J/m² behind: valence offset +0.62 eV, conduction offset +2.12 eV, dipole +0.49 eV and work of separation 1.15 J/m², with a bare ionisation energy of 5.83 eV for AlInP₂ and P–N nearest across (its joined cell's furthest atom, of In, moved 0.81 Å; less sure, for charge in r²SCAN's own bands)"], "bonding": "shortest distance across 1.81 Å (P–N, the film's atom first); contacts within 1.17 times their covalent radii and 0.7 Å of both atoms' shortest: P–N 1.4 per nm² at 1.81 Å, Al–N 4.3 per nm² at 1.83–1.91 Å, P–In 2.8 per nm² at 2.49–2.52 Å", "structure": {"cell_A": [[5.723, 0.0, 0.0], [0.0, 12.264, 0.0], [0.0, 0.0, 56.0]], "symbols": "In In N N In In N N In In N N In In N N In In N N In In N N In In N N In In N N In In N N In In N N In In N N In In N N In In N N In In N N In In N N In In N N In In N N In In N N In In N N In In N N In In N N In In N N In In N N In In N N In In N N In In N N In P Al P In P Al P In P Al P In P Al P In P Al P In P Al P In P Al P In P Al P In P Al P In P Al P In P Al P In P Al P In P Al P In P Al P In P Al P", "substrate_atoms": 104, "positions_from_the_learned_potential_A": [[5.6, 3.88, 7.7], [2.74, 2.25, 7.69], [3.57, 4.13, 7.45], [0.71, 2.0, 7.44], [0.01, 0.99, 9.2], [2.87, 5.14, 9.2], [3.57, 1.03, 9.24], [0.71, 5.1, 9.24], [0.0, 4.08, 11.03], [2.87, 2.05, 11.03], [3.56, 4.1, 11.0], [0.7, 2.03, 11.0], [0.01, 1.02, 12.78], [2.87, 5.11, 12.78], [3.57, 1.02, 12.78], [0.7, 5.11, 12.78], [0.01, 4.09, 14.55], [2.87, 2.04, 14.55], [3.57, 4.09, 14.55], [0.7, 2.04, 14.55], [0.01, 1.02, 16.32], [2.87, 5.11, 16.32], [3.57, 1.02, 16.32], [0.7, 5.11, 16.32], [0.01, 4.09, 18.09], [2.87, 2.04, 18.09], [3.57, 4.09, 18.09], [0.7, 2.04, 18.09], [0.01, 1.02, 19.86], [2.87, 5.11, 19.86], [3.57, 1.02, 19.86], [0.7, 5.11, 19.86], [0.01, 4.09, 21.63], [2.87, 2.04, 21.63], [3.57, 4.09, 21.63], [0.7, 2.04, 21.63], [0.01, 1.02, 23.4], [2.87, 5.11, 23.4], [3.57, 1.02, 23.4], [0.7, 5.11, 23.4], [5.7, 4.1, 25.15], [2.86, 2.09, 25.07], [3.54, 4.11, 25.23], [0.7, 2.06, 25.18], [0.05, 1.03, 26.93], [2.81, 5.16, 26.99], [3.62, 1.0, 26.78], [0.66, 5.08, 26.95], [5.65, 4.25, 28.79], [2.97, 2.11, 28.37], [3.5, 4.08, 28.89], [0.71, 2.16, 28.72], [5.6, 10.01, 7.7], [2.74, 8.38, 7.69], [3.57, 10.26, 7.45], [0.71, 8.13, 7.44], [0.01, 7.13, 9.2], [2.87, 11.27, 9.2], [3.57, 7.16, 9.24], [0.71, 11.23, 9.24], [0.0, 10.21, 11.03], [2.87, 8.19, 11.03], [3.56, 10.23, 11.0], [0.7, 8.16, 11.0], [0.01, 7.15, 12.78], [2.87, 11.24, 12.78], [3.57, 7.15, 12.78], [0.7, 11.24, 12.78], [0.01, 10.22, 14.55], [2.87, 8.18, 14.55], [3.57, 10.22, 14.55], [0.7, 8.18, 14.55], [0.01, 7.15, 16.32], [2.87, 11.24, 16.32], [3.57, 7.15, 16.32], [0.7, 11.24, 16.32], [0.01, 10.22, 18.09], [2.87, 8.18, 18.09], [3.57, 10.22, 18.09], [0.7, 8.18, 18.09], [0.01, 7.15, 19.86], [2.87, 11.24, 19.86], [3.57, 7.15, 19.86], [0.7, 11.24, 19.86], [0.01, 10.22, 21.63], [2.87, 8.18, 21.63], [3.57, 10.22, 21.63], [0.7, 8.18, 21.63], [0.01, 7.15, 23.4], [2.87, 11.24, 23.4], [3.57, 7.15, 23.4], [0.7, 11.24, 23.4], [0.01, 10.24, 25.18], [2.87, 8.18, 25.15], [3.56, 10.23, 25.21], [0.71, 8.21, 25.14], [5.7, 7.12, 26.81], [2.88, 11.23, 26.98], [3.54, 7.13, 26.88], [0.72, 11.28, 26.97], [5.69, 10.45, 28.79], [3.56, 8.13, 28.89], [3.59, 10.8, 28.94], [5.67, 8.24, 28.61], [4.96, 9.84, 47.99], [3.66, 11.88, 48.56], [2.5, 11.88, 46.49], [1.22, 9.84, 46.46], [5.36, 9.84, 44.43], [3.82, 11.89, 44.47], [2.52, 11.88, 42.47], [1.24, 9.84, 42.47], [5.38, 9.85, 40.48], [3.85, 11.9, 40.48], [2.52, 11.88, 38.5], [1.24, 9.84, 38.5], [5.38, 9.85, 36.51], [3.85, 11.9, 36.51], [2.5, 11.92, 34.51], [1.26, 9.86, 34.57], [5.17, 9.8, 32.77], [3.84, 11.96, 32.51], [2.77, 11.51, 30.43], [1.13, 9.98, 30.94], [4.96, 1.66, 47.99], [3.66, 3.71, 48.56], [2.5, 3.71, 46.49], [1.22, 1.66, 46.46], [5.36, 1.67, 44.43], [3.82, 3.71, 44.47], [2.52, 3.71, 42.47], [1.24, 1.66, 42.47], [5.38, 1.67, 40.48], [3.85, 3.72, 40.48], [2.52, 3.71, 38.5], [1.24, 1.66, 38.5], [5.38, 1.67, 36.51], [3.85, 3.72, 36.51], [2.52, 3.7, 34.52], [1.23, 1.68, 34.49], [5.46, 1.65, 32.42], [3.92, 3.7, 32.58], [2.68, 3.95, 30.61], [1.38, 1.68, 30.31], [4.96, 5.75, 47.99], [3.66, 7.8, 48.56], [2.5, 7.8, 46.49], [1.22, 5.75, 46.46], [5.36, 5.75, 44.43], [3.82, 7.8, 44.47], [2.52, 7.8, 42.47], [1.24, 5.75, 42.47], [5.38, 5.76, 40.48], [3.85, 7.81, 40.48], [2.52, 7.8, 38.5], [1.24, 5.75, 38.5], [5.38, 5.76, 36.51], [3.85, 7.81, 36.51], [2.55, 7.81, 34.5], [1.27, 5.75, 34.56], [5.27, 5.85, 32.7], [3.71, 7.79, 32.47], [1.2, 7.85, 29.88], [0.99, 5.58, 30.63]], "relaxed_positions_A": [[5.6, 3.88, 7.7], [2.74, 2.25, 7.69], [3.57, 4.13, 7.45], [0.71, 2.0, 7.44], [0.01, 0.99, 9.2], [2.87, 5.14, 9.2], [3.57, 1.03, 9.24], [0.71, 5.1, 9.24], [0.0, 4.08, 11.03], [2.87, 2.05, 11.03], [3.56, 4.1, 11.0], [0.7, 2.03, 11.0], [0.01, 1.02, 12.78], [2.87, 5.11, 12.78], [3.57, 1.02, 12.78], [0.7, 5.11, 12.78], [0.01, 4.09, 14.55], [2.87, 2.04, 14.55], [3.57, 4.09, 14.55], [0.7, 2.04, 14.55], [0.01, 1.02, 16.32], [2.87, 5.11, 16.32], [3.57, 1.02, 16.32], [0.7, 5.11, 16.32], [0.01, 4.09, 18.09], [2.87, 2.04, 18.09], [3.57, 4.09, 18.09], [0.7, 2.04, 18.09], [0.01, 1.02, 19.86], [2.87, 5.11, 19.86], [3.57, 1.02, 19.86], [0.7, 5.11, 19.86], [0.01, 4.09, 21.63], [2.87, 2.04, 21.63], [3.57, 4.09, 21.63], [0.7, 2.04, 21.63], [0.01, 1.02, 23.4], [2.87, 5.11, 23.4], [3.57, 1.02, 23.4], [0.7, 5.11, 23.4], [5.71, 4.09, 25.16], [2.85, 2.09, 25.08], [3.54, 4.11, 25.21], [0.7, 2.05, 25.17], [0.05, 1.03, 26.95], [2.82, 5.13, 27.0], [3.62, 1.01, 26.77], [0.67, 5.07, 26.94], [5.67, 4.25, 28.8], [2.99, 2.08, 28.4], [3.51, 4.07, 28.88], [0.72, 2.17, 28.72], [5.6, 10.01, 7.7], [2.74, 8.38, 7.69], [3.57, 10.26, 7.45], [0.71, 8.13, 7.44], [0.01, 7.13, 9.2], [2.87, 11.27, 9.2], [3.57, 7.16, 9.24], [0.71, 11.23, 9.24], [0.0, 10.21, 11.03], [2.87, 8.19, 11.03], [3.56, 10.23, 11.0], [0.7, 8.16, 11.0], [0.01, 7.15, 12.78], [2.87, 11.24, 12.78], [3.57, 7.15, 12.78], [0.7, 11.24, 12.78], [0.01, 10.22, 14.55], [2.87, 8.18, 14.55], [3.57, 10.22, 14.55], [0.7, 8.18, 14.55], [0.01, 7.15, 16.32], [2.87, 11.24, 16.32], [3.57, 7.15, 16.32], [0.7, 11.24, 16.32], [0.01, 10.22, 18.09], [2.87, 8.18, 18.09], [3.57, 10.22, 18.09], [0.7, 8.18, 18.09], [0.01, 7.15, 19.86], [2.87, 11.24, 19.86], [3.57, 7.15, 19.86], [0.7, 11.24, 19.86], [0.01, 10.22, 21.63], [2.87, 8.18, 21.63], [3.57, 10.22, 21.63], [0.7, 8.18, 21.63], [0.01, 7.15, 23.4], [2.87, 11.24, 23.4], [3.57, 7.15, 23.4], [0.7, 11.24, 23.4], [0.01, 10.24, 25.19], [2.87, 8.18, 25.16], [3.57, 10.24, 25.21], [0.72, 8.22, 25.12], [5.73, 7.12, 26.81], [2.88, 11.23, 26.99], [3.56, 7.09, 26.84], [0.72, 11.27, 26.97], [5.68, 10.45, 28.81], [3.56, 8.06, 28.88], [3.61, 10.92, 28.95], [5.66, 8.24, 28.6], [4.97, 9.86, 48.03], [3.67, 11.9, 48.59], [2.5, 11.9, 46.53], [1.23, 9.86, 46.49], [5.37, 9.86, 44.46], [3.82, 11.91, 44.5], [2.53, 11.9, 42.5], [1.25, 9.86, 42.5], [5.39, 9.87, 40.52], [3.85, 11.91, 40.52], [2.53, 11.9, 38.53], [1.25, 9.86, 38.53], [5.39, 9.87, 36.54], [3.85, 11.91, 36.54], [2.51, 11.93, 34.55], [1.26, 9.87, 34.59], [5.18, 9.82, 32.79], [3.84, 11.99, 32.54], [2.77, 11.53, 30.45], [1.15, 9.97, 30.95], [4.97, 1.68, 48.03], [3.67, 3.73, 48.59], [2.5, 3.73, 46.53], [1.23, 1.68, 46.49], [5.37, 1.68, 44.46], [3.82, 3.73, 44.5], [2.53, 3.73, 42.5], [1.25, 1.68, 42.5], [5.39, 1.69, 40.52], [3.85, 3.74, 40.52], [2.53, 3.73, 38.53], [1.25, 1.68, 38.53], [5.39, 1.69, 36.54], [3.85, 3.74, 36.54], [2.53, 3.72, 34.55], [1.24, 1.7, 34.52], [5.47, 1.67, 32.48], [3.92, 3.72, 32.59], [2.69, 3.98, 30.6], [1.39, 1.69, 30.33], [4.97, 5.77, 48.03], [3.67, 7.82, 48.59], [2.5, 7.82, 46.53], [1.23, 5.77, 46.49], [5.37, 5.77, 44.46], [3.82, 7.82, 44.5], [2.53, 7.82, 42.5], [1.25, 5.77, 42.5], [5.39, 5.78, 40.52], [3.85, 7.83, 40.52], [2.53, 7.82, 38.53], [1.25, 5.77, 38.53], [5.39, 5.78, 36.54], [3.85, 7.83, 36.54], [2.56, 7.82, 34.52], [1.28, 5.77, 34.57], [5.28, 5.87, 32.73], [3.7, 7.81, 32.47], [1.21, 7.86, 29.87], [1.01, 5.61, 30.64]], "largest_force_eV_per_A": 0.029}, "notes_on_the_results": {"warnings": ["r²SCAN all but closes InN's gap, so its edges are less sure.", "In r²SCAN's narrower gaps the two crystals' bands overlap, so charge that passes between them may make the offsets too small.", "The joined cell has rearranged, moving an atom of Al in AlInP₂ by 1.5 Å, and another search could end elsewhere."]}, "run_times": ["structure search with the learned potential PET-MAD and D3 (164 atoms): 271 s on 16 vCPUs (Intel Xeon).", "r²SCAN+rVV10 potentials and edges of a bulk crystal in our DFT code, 2 runs (4 atoms): 4 to 5 s each on 16 vCPUs (AMD EPYC).", "HSE06 band edges of a bulk crystal in our DFT code, 2 runs (4 atoms): 6 to 7 s each on 16 vCPUs (AMD EPYC).", "r²SCAN+rVV10 relaxation of a slab in our DFT code, 5 runs (60 to 164 atoms): 35 to 982 s each on 16 vCPUs (AMD EPYC).", "r²SCAN+rVV10 single point of a slab in our DFT code, 5 runs (60 to 164 atoms): 19 to 215 s each on 16 vCPUs (AMD EPYC)."]}